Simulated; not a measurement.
{"material": "A monolayer of CuInP₂Se₆, of CuInP₂S₆'s type, at −2% biaxial strain, with 180° walls", "method": "Plane-wave PAW DFT in VASP, with static nuclei and no spin or spin–orbit coupling, for a free-standing layer. The layer's type of structure is assumed, and it may never have been made in that form. Stripes of the two polarities, with two uncharged walls along the first lattice vector, are relaxed in r²SCAN+rVV10, PBEsol and LDA, each on its own uniform layer's lattice, at 600 eV and 5×2 k-points in the wider cell. The starts aren't shaken, so a wall may be at a minimum or at the top of its barrier to motion, and no reconstruction was searched for. The FFT grids are set by hand, so that compared runs share them, and VASP warns wherever one is under its accurate size.", "definitions": "The cell is hexagonal, with 10 atoms. The polar shift is the height of the mobile ion (Cu or Ag) over the middle of the chalcogens' two planes. A wall's energy is half the stripes' over the uniform layer's in the same cell, per length, and is negative if stripes are preferred. The stripes' stray fields and the layer's bending add to it, so it goes on changing with their width. It's a lone wall's only where the stripes reach nearly the whole uniform shift. Its width is twice the uniform shift over the steepest gradient between rows, and so can't be much under their spacing.", "known_errors": ["These walls weren't checked against measurements. Their energy follows the depth of the polar well, which differs widely between the methods."], "doubts": ["Some of these results are doubtful; see the notes after them."], "walls that start between two rows of mobile ions, in a period of 2 cells": {"they_relax_to_another_form": {"change": "The layer buckles, and mobile ions leave their usual sites or the other metal gains a seventh neighbour.", "its_energy_over_the_uniform_layer's_meV_per_cell": {"PBEsol": -65.9, "LDA": -77.4}}, "energy_of_a_wall_meV_per_A": {"r²SCAN+rVV10": -2.3}, "share_of_the_uniform_shift_that_the_stripes_reach": {"r²SCAN+rVV10": 1.01}, "r²SCAN+rVV10": {"distance_between_walls_A": 5.4, "polar_shift_of_each_row_A": [-1.268, 1.269], "polar_shift_with_no_walls_A": 1.257}}, "walls that start between two rows of mobile ions, in a period of 4 cells": {"they_relax_to_another_form": {"change": "The layer buckles, and mobile ions leave their usual sites or the other metal gains a seventh neighbour.", "its_energy_over_the_uniform_layer's_meV_per_cell": {"r²SCAN+rVV10": -48.3, "PBEsol": -71.6, "LDA": -80.5}}}, "notes_on_the_results": {"doubts": ["In r²SCAN+rVV10, PBEsol and LDA the wider stripes relax to another form, so no wall is given for those."]}, "run_times": ["r²SCAN+rVV10 relaxation in VASP, 13 runs (10 to 40 atoms): 402 to 13,311 s each on 32 vCPUs (AMD EPYC, Intel Xeon).", "r²SCAN+rVV10 relaxation in VASP, 2 runs (10 atoms): 647 to 1,579 s each on 16 vCPUs (AMD EPYC, Intel Xeon).", "PBEsol relaxation in VASP, 2 runs (10 atoms): 614 to 762 s each on 8 vCPUs (AMD EPYC, Intel Xeon).", "PBEsol relaxation in VASP (10 atoms): 883 s on 16 vCPUs (AMD EPYC).", "PBEsol relaxation in VASP, 11 runs (20 to 40 atoms): 168 to 4,270 s each on 32 vCPUs (AMD EPYC, Intel Xeon).", "LDA relaxation in VASP, 2 runs (10 atoms): 439 to 602 s each on 8 vCPUs (AMD EPYC).", "LDA relaxation in VASP (10 atoms): 463 s on 16 vCPUs (Intel Xeon).", "LDA relaxation in VASP, 11 runs (20 to 40 atoms): 159 to 3,596 s each on 32 vCPUs (AMD EPYC)."]}